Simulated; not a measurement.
{"material": "Fm-3m Al(111) on P6₃/m Si₃N₄(0001)", "family": "metals on semiconductors and insulators", "design": {"substrate": "Si3N4", "film": "Al", "fit": 1}, "method": "One abrupt interface between two stoichiometric slabs in vacuum, at 0 K, with the film strained to the substrate. Indices are on the axes of each space group's standard setting. Each crystal was relaxed beforehand in r²SCAN+rVV10 in VASP. The learned potential PET-MAD ranked its faces and endings, and with D3 chose the arrangement, and but for magnetic metals and some other magnets set the film's thinning and inner displacements and each slab's far face, which DFT holds as they are. r²SCAN+rVV10 in our DFT code (PAW, 480 eV, dipole correction) relaxed up to 6 Å on each side of the interface, and the same atoms of each slab alone, for up to three pairs of endings. The values are those of the pair with the highest work of separation less the cost of its two cuts, which is the potential's less what the bare slabs gain in DFT. Band edges are those of the unstrained bulk crystals in HSE06, plus any spin–orbit shift from r²SCAN in VASP, lined up by the atoms' potentials in each slab's middle, and followed to the interface along any field there.", "check_against_measurements": {"summary": "The barriers were compared with published measurements on 249 pairs, whatever face was measured and with a pair's two barriers related by its measured gap, and were 0.45 eV off for electrons and 0.53 for holes (root mean square), with the largest misses on wide gaps. Their differences between two substrates under one metal beat predicting none, though for electrons only narrowly without the gaps of over 5 eV, but those between two metals on one substrate didn't: they were 0.44 eV off against 0.38, though 70% of those measured at 0.2 eV or more had the right sign. The works were compared with those of 62 pairs, mostly from liquid drops on ceramics or glass and then raised by 28% (the median by which the solid metals' calculated surface energies exceed their liquids' measured surface tensions), and were 0.76 J/m² too high on average, most of all on nitrides, SiC and diamond, and their differences were worse than predicting none (1.04 against 0.54 J/m²). The dipole is unchecked. Where two metals' barriers were calculated to differ by 0.65 eV or more, the measured difference was typically a third of that, so a ranking of metals is the calculation's, and may not hold in real contacts. The 25 electron barriers that were calculated at 0.6 eV or less, with 1.5 eV or more for holes, were 0.5 eV too low on average. About a fifth of the library was added after this comparison: most of its magnets, ordered alloys and semimetals, every crystal of over 24 atoms, and those with Pr, Nd or a noble gas. Eleven electron barriers with those metals, seven of them Cr's, were then 0.77 eV off, or 0.43 without Cr on BN, which was 2.2 eV too low. Three more were stopped unfinished.", "properties": {"electron barrier": {"bar": "missed, with an error in a change of substrate of 0.63 eV, against a bar of 0.40 and 1.31 for predicting no change", "least_change_taken_as_resolved": "0.65 eV"}, "hole barrier": {"bar": "missed, with an error in a change of substrate of 0.80 eV, against a bar of 0.40 and 1.71 for predicting no change", "least_change_taken_as_resolved": "0.8 eV"}}, "failed": {"a barrier's change between two metals on one substrate": "an error of 0.44 eV, against a bar of 0.40 and 0.38 for predicting no change", "work of separation": "an error in a change of 1.04 J/m², against a bar of 0.45 and 0.54 for predicting no change"}}, "known_limit": "Against measurements of liquid metals on crystals with a gap, this method's works of separation did worse than predicting no change. They are those of ideal, clean faces, and can be many times the measured ones, above all on diamond, SiC and nitrides.", "warnings": ["Nothing tests how far the two crystals would react in time, or whether this interface could be grown. Other faces, endings or oxygen contents can give very different values."], "substrate": {"formula": "Si3N4", "space_group": "P6_3/m", "lattice_lengths_A": [7.597, 7.597, 2.903], "face": "(0001)", "cells_in_the_ending": 1, "outer_planes_before_relaxing": "Si₃N₄, Si₃N₄ at 1.5 Å, Si₃N₄ at 2.9 Å", "on_the_relaxed_bare_face": "each element's outermost atom lies at a depth of 0.0 Å for N and 0.5 Å for Si", "hse06_gap_eV": 5.79, "r2scan_rvv10_gap_without_spin_orbit_coupling_eV": 4.97, "spin_orbit_coupling_included": false, "bare_ionisation_energy_eV": 6.82, "bare_electron_affinity_eV": 1.03}, "film": {"formula": "Al", "space_group": "Fm-3m", "lattice_lengths_A": [3.978, 3.978, 3.978], "face": "(111)", "cells_in_the_ending": 1, "outer_planes_before_relaxing": "Al, Al at 2.3 Å", "note": "The lattice lengths are the unstrained crystal's, and the bare levels the strained film's.", "bare_work_function_eV": 4.2}, "fit": "7 cells of Al(111) on 1 of Si₃N₄(0001), with [3-1-2] along [11-20], in 50.0 Å² and 133 atoms; the film is strained by +2.1% and +2.1% in the plane and −1.5% along its normal", "values": {"electron_barrier_eV": 3.79, "hole_barrier_eV": 2.0, "work_of_separation_J_per_m2": 2.62, "shortest_distance_across_A": 1.9, "interface_dipole_eV": -0.62}, "standard_errors": {}, "definitions": {"electron_barrier_eV": "The substrate's conduction edge less the Fermi level.", "hole_barrier_eV": "The Fermi level less the substrate's valence edge.", "work_of_separation_J_per_m2": "The energy to part the interface into two relaxed slabs, with the film still strained.", "shortest_distance_across_A": "The shortest distance between an atom of the substrate and one of the film.", "interface_dipole_eV": "How far joining raises the film's levels against the substrate's, from where a common vacuum level puts them."}, "search": ["the learned potential PET-MAD, with D3's dispersion, relaxed 32 placings, and has a work of separation of 2.62 J/m² for this one", "Si₃N₄ ends, before relaxing and in one cell of its face, in Si₃N₄, Si₃N₄ at 1.5 Å, Si₃N₄ at 2.9 Å"], "other_endings": [], "bonding": "shortest distance across 1.90 Å (Al–N, the film's atom first); contacts within 1.17 times their covalent radii and 0.7 Å of both atoms' shortest: Al–N 8.0 per nm² at 1.90–1.99 Å, Al–Si 6.0 per nm² at 2.47 Å", "structure": {"cell_A": [[7.597, 0.0, 0.0], [-3.799, 6.579, 0.0], [0.0, 0.0, 44.8]], "symbols": "Si Si Si N N N N Si Si Si N N N N Si Si Si N N N N Si Si Si N N N N Si Si Si N N N N Si Si Si N N N N Si Si Si N N N N Si Si Si N N N N Si Si Si N N N N Si Si Si N N N N Si Si Si N N N N Si Si Si N N N N Si Si Si N N N N Al Al Al Al Al Al Al Al Al Al Al Al Al Al Al Al Al Al Al Al Al Al Al Al Al Al Al Al Al Al Al Al Al Al Al Al Al Al Al Al Al Al", "substrate_atoms": 91, "positions_from_the_learned_potential_A": [[0.04, 2.71, 7.35], [-1.48, 5.19, 7.35], [1.43, 5.27, 7.34], [-0.0, 4.39, 6.88], [1.41, 1.93, 7.08], [4.76, 4.4, 7.08], [5.22, 0.26, 7.07], [3.98, 3.91, 8.48], [5.19, 1.18, 8.48], [2.23, 1.5, 8.48], [3.8, 2.19, 8.54], [2.34, 4.55, 8.58], [-1.04, 2.27, 8.58], [-1.32, 6.34, 8.58], [-0.19, 2.65, 10.05], [-1.41, 5.41, 10.05], [1.59, 5.1, 10.05], [-0.0, 4.39, 10.0], [1.38, 1.91, 10.0], [4.76, 4.43, 10.0], [5.25, 0.24, 10.0], [4.01, 3.91, 11.46], [5.18, 1.16, 11.46], [2.21, 1.52, 11.46], [3.8, 2.19, 11.47], [2.42, 4.6, 11.48], [-1.02, 2.19, 11.48], [-1.39, 6.37, 11.48], [-0.22, 2.67, 12.92], [-1.38, 5.43, 12.92], [1.59, 5.06, 12.92], [-0.0, 4.39, 12.92], [1.37, 1.97, 12.92], [4.82, 4.41, 12.92], [5.2, 0.2, 12.92], [4.01, 3.91, 14.37], [5.18, 1.15, 14.37], [2.21, 1.52, 14.37], [3.8, 2.19, 14.37], [2.43, 4.61, 14.37], [-1.02, 2.17, 14.37], [-1.41, 6.38, 14.37], [-0.22, 2.67, 15.82], [-1.38, 5.43, 15.82], [1.59, 5.06, 15.82], [-0.0, 4.39, 15.82], [1.37, 1.97, 15.82], [4.82, 4.41, 15.82], [5.2, 0.2, 15.82], [4.01, 3.91, 17.27], [5.18, 1.15, 17.27], [2.21, 1.52, 17.27], [3.8, 2.19, 17.27], [2.43, 4.61, 17.27], [-1.02, 2.17, 17.27], [-1.41, 6.38, 17.27], [-0.22, 2.67, 18.72], [-1.38, 5.43, 18.72], [1.59, 5.06, 18.72], [-0.0, 4.39, 18.72], [1.37, 1.97, 18.72], [4.82, 4.41, 18.72], [5.2, 0.2, 18.72], [4.01, 3.9, 20.17], [5.18, 1.16, 20.17], [2.21, 1.52, 20.17], [3.8, 2.19, 20.17], [2.42, 4.61, 20.17], [-1.02, 2.18, 20.17], [-1.4, 6.37, 20.17], [-0.19, 2.66, 21.62], [-1.4, 5.42, 21.62], [1.59, 5.08, 21.62], [0.0, 4.38, 21.69], [1.39, 1.97, 21.61], [4.81, 4.39, 21.61], [5.2, 0.21, 21.61], [4.02, 3.89, 23.08], [5.17, 1.15, 23.08], [2.22, 1.53, 23.08], [3.8, 2.19, 23.08], [2.46, 4.66, 23.06], [-0.99, 2.12, 23.06], [-1.46, 6.38, 23.05], [-0.18, 2.6, 24.5], [-1.45, 5.43, 24.5], [1.63, 5.12, 24.5], [0.0, 4.39, 24.72], [1.46, 2.13, 24.48], [4.92, 4.25, 24.48], [5.03, 0.2, 24.48], [1.64, 4.08, 37.92], [3.26, 3.77, 35.63], [2.72, 5.33, 33.37], [1.63, 4.08, 31.11], [3.27, 3.72, 28.84], [2.76, 5.26, 26.73], [-1.07, 3.14, 37.92], [0.55, 2.83, 35.63], [0.0, 4.39, 33.37], [-1.08, 3.14, 31.11], [0.58, 2.81, 28.83], [-0.0, 4.39, 26.73], [1.1, 1.26, 37.92], [2.72, 0.95, 35.63], [2.17, 2.51, 33.37], [1.09, 1.26, 31.11], [2.75, 0.98, 28.84], [2.22, 2.38, 26.21], [3.81, 2.2, 37.92], [5.43, 1.89, 35.63], [4.89, 3.45, 33.37], [3.8, 2.2, 31.11], [5.38, 1.9, 28.84], [4.76, 3.47, 26.21], [5.98, 0.32, 37.92], [0.01, 0.01, 35.63], [-0.54, 1.57, 33.37], [5.97, 0.32, 31.11], [0.0, 0.01, 28.93], [-0.62, 1.56, 26.73], [4.35, 5.02, 37.92], [-1.62, 4.71, 35.63], [-2.17, 6.27, 33.37], [4.34, 5.02, 31.11], [-1.66, 4.68, 28.83], [-2.13, 6.34, 26.73], [-0.53, 5.96, 37.92], [1.09, 5.65, 35.63], [4.34, 0.63, 33.37], [-0.54, 5.96, 31.11], [1.08, 5.69, 28.83], [4.43, 0.72, 26.21]], "relaxed_positions_A": [[0.04, 2.71, 7.35], [-1.48, 5.19, 7.35], [1.43, 5.27, 7.34], [-0.0, 4.39, 6.88], [1.41, 1.93, 7.08], [4.76, 4.4, 7.08], [5.22, 0.26, 7.07], [3.98, 3.91, 8.48], [5.19, 1.18, 8.48], [2.23, 1.5, 8.48], [3.8, 2.19, 8.54], [2.34, 4.55, 8.58], [-1.04, 2.27, 8.58], [-1.32, 6.34, 8.58], [-0.19, 2.65, 10.05], [-1.41, 5.41, 10.05], [1.59, 5.1, 10.05], [-0.0, 4.39, 10.0], [1.38, 1.91, 10.0], [4.76, 4.43, 10.0], [5.25, 0.24, 10.0], [4.01, 3.91, 11.46], [5.18, 1.16, 11.46], [2.21, 1.52, 11.46], [3.8, 2.19, 11.47], [2.42, 4.6, 11.48], [-1.02, 2.19, 11.48], [-1.39, 6.37, 11.48], [-0.22, 2.67, 12.92], [-1.38, 5.43, 12.92], [1.59, 5.06, 12.92], [0.0, 4.39, 12.92], [1.37, 1.97, 12.92], [4.82, 4.41, 12.92], [5.2, 0.2, 12.92], [4.01, 3.91, 14.37], [5.18, 1.15, 14.37], [2.21, 1.52, 14.37], [3.8, 2.19, 14.37], [2.43, 4.61, 14.37], [-1.02, 2.17, 14.37], [-1.41, 6.38, 14.37], [-0.22, 2.67, 15.82], [-1.38, 5.43, 15.82], [1.59, 5.06, 15.82], [0.0, 4.39, 15.82], [1.37, 1.97, 15.82], [4.82, 4.41, 15.82], [5.2, 0.2, 15.82], [4.01, 3.91, 17.27], [5.18, 1.15, 17.27], [2.21, 1.52, 17.27], [3.8, 2.19, 17.27], [2.43, 4.61, 17.27], [-1.02, 2.17, 17.27], [-1.41, 6.38, 17.27], [-0.22, 2.67, 18.72], [-1.38, 5.43, 18.72], [1.59, 5.06, 18.72], [0.0, 4.39, 18.72], [1.37, 1.97, 18.72], [4.82, 4.41, 18.72], [5.2, 0.2, 18.72], [4.01, 3.91, 20.17], [5.18, 1.16, 20.17], [2.21, 1.52, 20.17], [3.8, 2.19, 20.17], [2.42, 4.61, 20.18], [-1.02, 2.18, 20.18], [-1.4, 6.37, 20.18], [-0.2, 2.66, 21.63], [-1.4, 5.42, 21.63], [1.59, 5.08, 21.63], [-0.0, 4.39, 21.7], [1.39, 1.97, 21.62], [4.81, 4.39, 21.62], [5.19, 0.22, 21.62], [4.02, 3.89, 23.09], [5.16, 1.16, 23.09], [2.22, 1.53, 23.09], [3.8, 2.2, 23.08], [2.46, 4.66, 23.07], [-0.99, 2.12, 23.07], [-1.47, 6.38, 23.07], [-0.18, 2.6, 24.53], [-1.46, 5.44, 24.53], [1.64, 5.12, 24.53], [-0.0, 4.39, 24.73], [1.47, 2.14, 24.5], [4.91, 4.24, 24.51], [5.01, 0.21, 24.5], [1.66, 4.06, 37.95], [3.28, 3.75, 35.66], [2.73, 5.32, 33.4], [1.65, 4.06, 31.14], [3.27, 3.72, 28.84], [2.76, 5.25, 26.73], [-1.06, 3.12, 37.95], [0.57, 2.81, 35.66], [0.02, 4.38, 33.4], [-1.07, 3.12, 31.14], [0.62, 2.8, 28.81], [0.01, 4.4, 26.72], [1.11, 1.24, 37.95], [2.74, 0.93, 35.66], [2.19, 2.5, 33.4], [1.1, 1.24, 31.14], [2.75, 0.95, 28.84], [2.22, 2.4, 26.23], [3.83, 2.18, 37.95], [5.45, 1.87, 35.66], [4.9, 3.44, 33.4], [3.82, 2.18, 31.14], [5.41, 1.88, 28.83], [4.77, 3.45, 26.23], [6.0, 0.3, 37.95], [0.02, -0.01, 35.66], [-0.52, 1.56, 33.4], [5.99, 0.3, 31.14], [0.02, -0.01, 28.94], [-0.63, 1.55, 26.72], [4.37, 5.0, 37.95], [-1.61, 4.69, 35.66], [-2.15, 6.26, 33.4], [4.36, 5.0, 31.14], [-1.66, 4.64, 28.82], [-2.13, 6.35, 26.73], [-0.52, 5.94, 37.95], [1.11, 5.63, 35.66], [4.36, 0.62, 33.4], [-0.52, 5.94, 31.14], [1.08, 5.68, 28.83], [4.41, 0.72, 26.23]], "largest_force_eV_per_A": 0.033}, "run_times": ["structure search with the learned potential PET-MAD and D3 (133 atoms): 386 s on 16 vCPUs (AMD EPYC).", "r²SCAN+rVV10 potentials and edges of a bulk crystal in our DFT code (14 atoms): 7 s on 16 vCPUs (AMD EPYC).", "HSE06 band edges of a bulk crystal in our DFT code (14 atoms): 12 s on 16 vCPUs (AMD EPYC).", "r²SCAN+rVV10 relaxation of a slab in our DFT code, 3 runs (42 to 133 atoms): 70 to 257 s each on 16 vCPUs (AMD EPYC, Intel Xeon).", "r²SCAN+rVV10 single point of a slab in our DFT code, 3 runs (42 to 133 atoms): 23 to 186 s each on 16 vCPUs (AMD EPYC)."]}